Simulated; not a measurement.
{"formula": "Y2O(CN2)2", "space_group": "C2/c", "property": "orbital make-up of the electronic states", "method": {"name": "r²SCAN, with Löwdin's projections of the states", "program": "our DFT code", "known_error": "In our tests on 61 crystals, our DFT code and VASP agreed within 0.05 eV on a centre and 1 point on a share nine times in ten, but another choice of orbitals often changes a share by 10 to 60% of itself, and typically moves a centre by 0.1 eV, or by 0.3 for an early metal's d and 0.7 for a metal's p."}, "notes": ["Our DFT code projects the states on free atoms' orbitals, made orthogonal by Löwdin's method, and our own script averages over energy, so counts and shares are approximate.", "A shell's centre is the mean energy of the middle 80% of its filled states, over all its element's atoms, and its marks are the means around their 10% and 90% points. Its count includes its share of the bonds, so a formally empty shell has one too.", "What a shell has below the lowest energy that is counted, as in the 2s bands of N, O and F, is left out, so its count can be short.", "Energies are from the valence-band top, and states are counted down to −12 eV. A shell may have gaps between its marks, so its centre is a mean and needn't be a level. Weight in a distant band can pull a mark far out, and the centre too.", "The shares of the highest filled and the lowest empty state are means over any states that are degenerate with them. Those within 0.3 eV can differ, since a flatter band nearby can outweigh that state.", "The rest of the states lies in shells that aren't named, such as most elements' outer s, or in no orbital, as between the atoms. Most metals' empty p shells aren't projected on, so their neighbours' counts and shares take in part of that weight.", "The d shell of Y is wide enough to take in part of the neighbours' states, so its weight in the filled states can be too high.", "The remaining notes are on the crystal's structure and ground state.", "The gap in r²SCAN is typically 20 to 30% too narrow, by our tests."], "values": {"filled_shells": {"Y 4d": {"electrons_per_atom": 1.2, "centre_eV": -3.19, "lower_mark_eV": -6.0, "upper_mark_eV": -0.9}, "C 2p": {"electrons_per_atom": 1.9, "centre_eV": -5.03, "lower_mark_eV": -6.2, "upper_mark_eV": -3.5}, "O 2p": {"electrons_per_atom": 4.9, "centre_eV": -2.08, "lower_mark_eV": -3.4, "upper_mark_eV": -0.9}, "N 2p": {"electrons_per_atom": 3.9, "centre_eV": -3.16, "lower_mark_eV": -6.0, "upper_mark_eV": -0.6}}, "shares_within_0.3_eV_of_the_valence_band_top_percent": {"N 2p": 88, "Y 4d": 5, "O 2p": 4, "C 2p": 1, "the rest": 3}, "shares_within_0.3_eV_of_the_conduction_band_bottom_percent": {"Y 4d": 61, "C 2p": 17, "N 2p": 14, "O 2p": 3, "the rest": 5}, "shares_of_the_highest_filled_state_percent": {"N 2p": 91, "O 2p": 4, "Y 4d": 3, "the rest": 2}, "shares_of_the_lowest_empty_state_percent": {"Y 4d": 62, "C 2p": 16, "N 2p": 13, "O 2p": 2, "the rest": 7}}, "structure": {"cell": {"a": 12.813, "b": 5.879, "c": 5.833, "beta": 104.06}, "sites": [["Y", "8f", 0.0994, 0.2126, 0.0754], ["C", "8f", 0.1537, 0.2782, 0.6091], ["O", "4e", 0, 0.9694, 0.25], ["N", "8f", 0.0927, 0.3904, 0.4553], ["N", "8f", 0.2096, 0.1583, 0.7619]], "relaxed_in": "r²SCAN", "starting_structure": "a guess, made by putting other elements into another crystal's structure, and relaxing or resizing it with learned potentials"}, "ground_state": {"method": "r²SCAN", "program": "our DFT code", "energy_above_hull_meV_per_atom": 46, "magnetic_order": "none"}, "run_times": {"this_property": ["Our DFT code, r²SCAN single point with density of states (18 atoms, 5×5×5 k-mesh, 1,210-point k-mesh for the density of states): 30 s on 16 vCPUs (AMD EPYC)."]}}